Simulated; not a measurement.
{"series": "Paramagnetic pairs with Si on a site of Zr in monoclinic ZrO₂, at the charge +1", "what_changes": "its partner (a small v is a vacancy)", "about": "These values are gathered from the members' own records, and the series may have further members that aren't given here. A pair of members is compared in the methods that have both. The methods disagree on it if two put it in opposite orders, each by more than any stated margin, and it's otherwise too close to tell if one is within that margin. Signs are counted likewise. A percentage is null where the mean size is within the margin. Agreement between methods doesn't show that they're right.", "quantities": [{"quantity": "the principal hyperfine coupling of ¹⁷O, for the shell and along the axis where it's largest in HSE06, in MHz", "methods_and_checks": ["These are calculated by DFT in VASP, in HSE06, a dielectric-dependent PBE0, r²SCAN and PBEsol, all at HSE06's static structure, with no spin–orbit coupling. Even in the hybrids, a small isotropic part can be off by tens of per cent or more for that reason, as each record's tests on radicals show. Each cell has one k-point. For the same spin density a coupling goes as 1/S. Against measured couplings, HSE06's median error in size was 7% for nuclei other than transition-metal guests' own, which passed our check, and 39% for those, which missed it: d³ and d⁵ ions were too small, and the d⁷ and d⁸ ions of Co, Ni and Cu too large."], "members": [{"member": "C_O, S = 1/2", "note": "on site 1 of O's 2 kinds (4 Zr at a mean 2.21 Å in the crystal); a small coupling of Zr is rough; never the lowest charge", "HSE06": -53.5, "DD-PBE0": -52.5, "r²SCAN": -64.4, "PBEsol": -47.0}, {"member": "Ge_Zr, S = 1/2", "note": "a small coupling of Zr is rough", "HSE06": -263.0, "DD-PBE0": -254.0, "r²SCAN": -278.0, "PBEsol": -207.0}, {"member": "O_i, S = 1/2", "note": "a small coupling of Zr is rough", "HSE06": -240.0, "DD-PBE0": -230.0, "r²SCAN": -248.0, "PBEsol": -181.0}, {"member": "Si_Zr, S = 1/2", "note": "a small coupling of Zr is rough", "HSE06": -272.0, "DD-PBE0": -262.0, "r²SCAN": -285.0, "PBEsol": -209.0}, {"member": "Ti_Zr, S = 1/2", "note": "a small coupling of Zr is rough; perhaps not the lowest state", "HSE06": -260.0, "DD-PBE0": -251.0, "r²SCAN": -275.0, "PBEsol": -206.0}, {"member": "v_O, S = 1/2", "note": "on site 2 of O's 2 kinds (3 Zr at a mean 2.09 Å in the crystal); a small coupling of Zr is rough; the PAW file's error in its metal's a is large; never the lowest charge", "HSE06": -20.8, "DD-PBE0": -21.0, "r²SCAN": -21.9, "PBEsol": -21.9}], "agreement": {"margin": 1.0, "all methods": {"on_each_member's_sign": {"agree": 6, "disagree": 0}, "on_each_pair's_order": {"agree": 14, "disagree": 0, "too_close_to_tell": 1}}, "DD-PBE0 against HSE06": {"on_each_member's_sign": {"agree": 6, "disagree": 0}, "on_each_pair's_order": {"agree": 15, "disagree": 0}, "mean_difference": 6.47, "mean_absolute_difference_as_percent_of_the_mean_size": 3.5, "mean_absolute_difference_in_changes_between_members_as_percent_of_their_mean_size": 4.1}, "r²SCAN against HSE06": {"on_each_member's_sign": {"agree": 6, "disagree": 0}, "on_each_pair's_order": {"agree": 15, "disagree": 0}, "mean_difference": -10.5, "mean_absolute_difference_as_percent_of_the_mean_size": 5.7, "mean_absolute_difference_in_changes_between_members_as_percent_of_their_mean_size": 4.9}, "PBEsol against HSE06": {"on_each_member's_sign": {"agree": 6, "disagree": 0}, "on_each_pair's_order": {"agree": 14, "disagree": 0, "too_close_to_tell": 1}, "mean_difference": 39.6, "mean_absolute_difference_as_percent_of_the_mean_size": 21.6, "mean_absolute_difference_in_changes_between_members_as_percent_of_their_mean_size": 25.2}}}, {"quantity": "the principal hyperfine coupling of ⁹¹Zr, for the shell and along the axis where it's largest in HSE06, in MHz", "methods_and_checks": ["These are calculated by DFT in VASP, in HSE06, a dielectric-dependent PBE0, r²SCAN and PBEsol, all at HSE06's static structure, with no spin–orbit coupling. Even in the hybrids, a small isotropic part can be off by tens of per cent or more for that reason, as each record's tests on radicals show. Each cell has one k-point. For the same spin density a coupling goes as 1/S. Against measured couplings, HSE06's median error in size was 7% for nuclei other than transition-metal guests' own, which passed our check, and 39% for those, which missed it: d³ and d⁵ ions were too small, and the d⁷ and d⁸ ions of Co, Ni and Cu too large."], "members": [{"member": "C_O, S = 1/2", "note": "on site 1 of O's 2 kinds (4 Zr at a mean 2.21 Å in the crystal); a small coupling of Zr is rough; never the lowest charge", "HSE06": -12.1, "DD-PBE0": -11.9, "r²SCAN": -11.5, "PBEsol": -14.1}, {"member": "Ge_Zr, S = 1/2", "note": "a small coupling of Zr is rough", "HSE06": 14.2, "DD-PBE0": 13.0, "r²SCAN": 12.2, "PBEsol": 9.87}, {"member": "O_i, S = 1/2", "note": "a small coupling of Zr is rough", "HSE06": -11.0, "DD-PBE0": -11.1, "r²SCAN": -10.0, "PBEsol": -10.7}, {"member": "Si_Zr, S = 1/2", "note": "a small coupling of Zr is rough", "HSE06": 12.5, "DD-PBE0": 11.7, "r²SCAN": 11.5, "PBEsol": 9.92}, {"member": "Ti_Zr, S = 1/2", "note": "a small coupling of Zr is rough; perhaps not the lowest state", "HSE06": 14.5, "DD-PBE0": 13.0, "r²SCAN": 12.3, "PBEsol": 9.95}, {"member": "v_O, S = 1/2", "note": "on site 2 of O's 2 kinds (3 Zr at a mean 2.09 Å in the crystal); a small coupling of Zr is rough; the PAW file's error in its metal's a is large; never the lowest charge", "HSE06": -151.0, "DD-PBE0": -149.0, "r²SCAN": -145.0, "PBEsol": -152.0}], "agreement": {"margin": 1.0, "all methods": {"on_each_member's_sign": {"agree": 6, "disagree": 0}, "on_each_pair's_order": {"agree": 11, "disagree": 0, "too_close_to_tell": 4}}, "DD-PBE0 against HSE06": {"on_each_member's_sign": {"agree": 6, "disagree": 0}, "on_each_pair's_order": {"agree": 13, "disagree": 0, "too_close_to_tell": 2}, "mean_difference": -0.233, "mean_absolute_difference_as_percent_of_the_mean_size": 2.7, "mean_absolute_difference_in_changes_between_members_as_percent_of_their_mean_size": 2.4}, "r²SCAN against HSE06": {"on_each_member's_sign": {"agree": 6, "disagree": 0}, "on_each_pair's_order": {"agree": 12, "disagree": 0, "too_close_to_tell": 3}, "mean_difference": 0.4, "mean_absolute_difference_as_percent_of_the_mean_size": 5.9, "mean_absolute_difference_in_changes_between_members_as_percent_of_their_mean_size": 5.5}, "PBEsol against HSE06": {"on_each_member's_sign": {"agree": 6, "disagree": 0}, "on_each_pair's_order": {"agree": 12, "disagree": 0, "too_close_to_tell": 3}, "mean_difference": -2.36, "mean_absolute_difference_as_percent_of_the_mean_size": 6.9, "mean_absolute_difference_in_changes_between_members_as_percent_of_their_mean_size": 3.7}}}]}